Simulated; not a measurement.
{"formula": "CsPTeO5", "space_group": "P-1", "property": "orbital make-up of the electronic states", "method": {"name": "r²SCAN, with Löwdin's projections of the states", "program": "our DFT code", "known_error": "In our tests on 61 crystals, our DFT code and VASP agreed within 0.05 eV on a centre and 1 point on a share nine times in ten, but another choice of orbitals often changes a share by 10 to 60% of itself, and typically moves a centre by 0.1 eV, or by 0.3 for an early metal's d and 0.7 for a metal's p."}, "notes": ["Our DFT code projects the states on free atoms' orbitals, made orthogonal by Löwdin's method, and our own script averages over energy, so counts and shares are approximate.", "A shell's centre is the mean energy of the middle 80% of its filled states, over all its element's atoms, and its marks are the means around their 10% and 90% points. Its count includes its share of the bonds, so a formally empty shell has one too.", "What a shell has below the lowest energy that is counted, as in the 2s bands of N, O and F, is left out, so its count can be short.", "Energies are from the valence-band top, and states are counted down to −12 eV, or −17 for Cs 5p and Te 5s. A shell may have gaps between its marks, so its centre is a mean and needn't be a level. Weight in a distant band can pull a mark far out, and the centre too.", "The shares of the highest filled and the lowest empty state are means over any states that are degenerate with them. Those within 0.3 eV can differ, since a flatter band nearby can outweigh that state.", "The rest of the states lies in shells that aren't named, such as most elements' outer s, or in no orbital, as between the atoms. Most metals' empty p shells aren't projected on, so their neighbours' counts and shares take in part of that weight.", "The empty d shell of Cs isn't projected on, so the other atoms' shares take in part of that weight.", "These states are calculated without spin–orbit coupling, which would split Cs 5p and Te 5p.", "The remaining notes are on the crystal's structure and ground state.", "The gap in r²SCAN is typically 20 to 30% too narrow, by our tests."], "values": {"filled_shells": {"Cs 5p": {"electrons_per_atom": 6.0, "centre_eV": -6.08, "lower_mark_eV": -6.5, "upper_mark_eV": -4.8}, "P 3p": {"electrons_per_atom": 1.1, "centre_eV": -4.97, "lower_mark_eV": -7.5, "upper_mark_eV": -2.2}, "Te 5s": {"electrons_per_atom": 1.5, "centre_eV": -8.16, "lower_mark_eV": -11.5, "upper_mark_eV": -0.5}, "Te 5p": {"electrons_per_atom": 1.9, "centre_eV": -4.54, "lower_mark_eV": -7.9, "upper_mark_eV": -0.7}, "O 2p": {"electrons_per_atom": 5.0, "centre_eV": -2.7, "lower_mark_eV": -6.7, "upper_mark_eV": -0.5}}, "shares_within_0.3_eV_of_the_valence_band_top_percent": {"O 2p": 75, "Te 5p": 11, "Te 5s": 10, "the rest": 4}, "shares_within_0.3_eV_of_the_conduction_band_bottom_percent": {"Te 5p": 48, "O 2p": 17, "Te 5s": 5, "P 3p": 3, "the rest": 27}, "shares_of_the_highest_filled_state_percent": {"O 2p": 71, "Te 5p": 13, "Te 5s": 13, "the rest": 3}, "shares_of_the_lowest_empty_state_percent": {"Te 5p": 45, "O 2p": 18, "Te 5s": 8, "P 3p": 5, "the rest": 25}}, "structure": {"cell": {"a": 6.576, "b": 7.312, "c": 7.585, "alpha": 103.03, "beta": 114.08, "gamma": 106.83}, "sites": [["Cs", "2i", 0.187, 0.0351, 0.3263], ["P", "2i", 0.3217, 0.5119, 0.1707], ["Te", "2i", 0.1806, 0.5841, 0.7502], ["O", "2i", 0.0424, 0.6716, 0.4791], ["O", "2i", 0.1059, 0.3907, 0.1966], ["O", "2i", 0.2288, 0.4088, 0.9282], ["O", "2i", 0.3992, 0.7407, 0.2386], ["O", "2i", 0.471, 0.5508, 0.7107]], "relaxed_in": "r²SCAN", "starting_structure": "a guess, made by putting other elements into another crystal's structure, and relaxing or resizing it with learned potentials"}, "ground_state": {"method": "r²SCAN", "program": "our DFT code", "energy_above_hull_meV_per_atom": 0, "magnetic_order": "none"}, "notes_on_the_results": {"notes": ["The highest energy at which Cs 5p holds most of the states is −5.73 eV, with no empty range between that and the next filled states."]}, "run_times": {"this_property": ["Our DFT code, r²SCAN single point with density of states (16 atoms, 80 k-points, 810-point k-mesh for the density of states): 2.3 min on 16 vCPUs (Intel Xeon)."]}}